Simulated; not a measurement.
{"reaction": "Hf(MeCp)2(CH3)2 + SiH3OH → Hf(OSiH3)(MeCp)2(CH3) + CH4", "site": "SiH3OH stands for a lone silanol, in its smallest model. The surface is silica.", "what": "Exchange. It breaks Hf–C and H–O, and makes Hf–O and H–C.", "abbreviations": {"MeCp": "methylcyclopentadienyl, C6H7"}, "about": "In area-selective deposition, unwanted growth often starts at a few sites or flaws of the surface that should stay bare. This is one first reaction at such a site, of a precursor, a fragment of one, an inhibitor, a co-reactant or a by-product. The second reactant is a small molecule that stands for one site of a surface, and its other groups only cap the bonds that would go on into the solid. It's free in the gas, so it lacks the solid's stiffness, crowding and neighbouring sites, and a cap that bends round and binds can set a value or a trend. Each molecule is taken as a monomer, though some dimerise, as many of Al's do. The entropies and rates are those of two free molecules, so they don't give a chance of sticking to a surface. The reaction was listed by rule, so the same pair may react faster in another way, and its molecules may never have been made. A complex may be held by a cap, and needn't be the lowest. Formulas show which atoms were joined at the start, and no multiple bonds.", "method": {"program": "PySCF 2.15.1, in Gaussian basis sets with density fitting. Elements beyond Kr have scalar-relativistic core potentials, and lighter ones no relativity.", "search": "The learned potential OrbMol-v2 searched each molecule's shapes, conformers and spins. It sought the path from random guesses with the bonds half made, and by drawing the free molecules together, and followed each saddle down on both sides. Isomers of one complex are taken to interconvert freely.", "structures": "The lowest few forms of each molecule and the lowest path's saddles were relaxed in ωB97X-D3(BJ), in def2-TZVP with def2-SVP on C and H. So were that path's intermediates, and the reactants' complex and the deepest one where the potential binds them by over 34 kJ/mol, in one whole spin. That functional also gave the harmonic vibrations (by finite differences), the dipoles, the Mayer bond orders and the Hirshfeld charges, whose free atoms are spherical, spin-restricted Hartree–Fock ones.", "energies": "Single points on those structures in def2-TZVPD, with no counterpoise correction. ωB97M-V is the main method, and each molecule has the spin that is lowest in it. Open shells are unrestricted, and so is a singlet saddle, pair's complex or molecule with a partly filled d shell, where ωB97X-D3(BJ) finds that lower. Those states were tested for stability only in that functional, from which the others start. The d⁰ molecules of Cr, Ru and Os were tested too, unless a doubt says otherwise, but are taken as open shells only where all four functionals prefer that by 8 kJ/mol or more, since exact exchange favours it. Other singlet molecules are restricted and untested. r²SCAN has no exact exchange, and usually puts barriers too low. Spin–orbit coupling is left out, but for the levels of free O, OH and halogen atoms, which are from separate first-order PBE0 runs in our DFT code.", "thermal_terms": "Ideal gases at 1 bar, of rigid rotors with unscaled harmonic vibrations, each in one conformer. The entropy of modes under about 100 cm⁻¹ is damped by Grimme's formula. All the methods share these terms.", "rates": "Transition-state theory from the free reactants over each saddle, with Eckart's tunnelling. That is in series with their meeting, as hard spheres 5 Å across, and with the products' parting, by detailed balance with such a meeting (or for a single product, with its falling apart at kT/h). They're forward rates, in the limit of high pressure, with any complex in a steady state. An error of 10 kJ/mol changes one eightfold at 300 °C. The shared entropies' error can be tenfold too, and isn't in the spread."}, "known_errors": ["Against measurements on small molecules, ωB97M-V missed three of our five marks. Its reaction enthalpies are off by 7 kJ/mol on average (8%) in 27 cases with no transition metal, which passed, and by 20 (24%) in 14 with one, which missed. Its 16 rates of abstraction are off threefold on average, which passed. Its 12 other rates are off twentyfold, and their changes between like cases by 106%, which missed. The worst are its only two of transition metals: Ti(NMe2)4 with NH3 is ten million times too slow, for no known reason, and Fe(CO)4 with H2, which changes spin, 20,000 times too fast. Its 20 activation energies are off by 7 kJ/mol (42%), which missed. In that order CCSD(T), which lacks that Ti case, is off by 6%, 16%, elevenfold, eightfold and 21%. Four more cases have no calculated rate. Nearly all the rates are of silanes and germanes, and none is of Mo, W, Ru, Rh or Ir, nor of an exchange between centres, a silylation, an addition to an oxo or a transfer of O.", "In 47 random cases with a rate, most of them small, a separate search from other random starts gave one over ten times higher in 1 (2%), by 300,000 times, and over ten times lower in 2.", "DFT refines only the potential's lowest saddle for a stage, unless that fails. ", "No site's model was checked against a measurement on a surface. So a small difference between two sites may be chance."], "molecules": {"Hf(MeCp)2(CH3)2": {"spin": "singlet", "reacting_bonds": ["Hf–C 2.26 Å, order 1.08"], "charges_e": ["Hf +0.53"], "dipole_D": 1.94, "symmetry_number": 2}, "SiH3OH": {"spin": "singlet", "reacting_bonds": ["H–O 0.96 Å, order 0.94"], "dipole_D": 1.35, "symmetry_number": 1}, "Hf(OSiH3)(MeCp)2(CH3)": {"spin": "singlet", "reacting_bonds": ["Hf–O 1.98 Å, order 0.91"], "charges_e": ["Hf +0.58"], "dipole_D": 2.35, "symmetry_number": 1}, "CH4": {"spin": "singlet", "reacting_bonds": ["H–C 1.10 Å, order 1.00"], "dipole_D": 0.0, "symmetry_number": 12}}, "reaction_enthalpy_at_298_K_kJ_mol": {"ωB97M-V": -194.8, "PW6B95-D3(BJ)": -199.8, "PBE0-D3(BJ)": -191.3, "r²SCAN-D4": -199.8, "range": "8.5 kJ/mol, 4% of their mean size", "signs": "agree"}, "of_which_zero_point_kJ_mol": 2.5, "reaction_entropy_at_298_K_J_mol_K": -27.6, "ωB97M-V_reaction_free_energy_at_1_bar_kJ_mol": {"100 °C": -183.7, "200 °C": -179.5, "300 °C": -175.0, "400 °C": -170.1}, "paths": [{"whole_spin": "singlet", "tries": 208, "path": "The lowest found. A lower one may exist.", "stages": [{"saddle_between": "the reactants' complex and the products' complex, by descents on the potential, whose saddle is like this one", "imaginary_mode_cm-1": "398i", "enthalpy_over_the_free_reactants_at_298_K_kJ_mol": {"ωB97M-V": 10.9, "PW6B95-D3(BJ)": 2.5, "PBE0-D3(BJ)": 6.3, "r²SCAN-D4": 4.7, "range": "8.4 kJ/mol, of values near zero", "signs": "agree"}, "of_which_zero_point_kJ_mol": 4.7, "entropy_at_298_K_J_mol_K": -191.2, "parting": ["Hf–C 2.52 Å, order 0.73", "H–O 1.05 Å, order 0.60"], "forming": ["Hf–O 2.30 Å, order 0.40", "H–C 1.58 Å, order 0.25"], "other_bonds_between_the_two": ["Hf–H 2.25 Å, order 0.15"], "charge_on_the_first_reactants_atoms_e": 0.02, "structure_Å": "Hf 0.00 0.00 0.00; C 0.37 0.99 2.05; H 0.18 0.32 2.91; H -0.28 1.87 2.19; H 1.41 1.35 2.15; C -0.08 0.75 -2.41; H -0.19 -0.29 -2.74; H 0.79 1.14 -2.97; H -0.97 1.30 -2.78; C 3.49 0.75 0.19; H 4.52 0.37 0.29; H 3.46 1.42 -0.68; H 3.26 1.35 1.08; C 2.52 -0.39 0.03; C 2.04 -0.90 -1.20; H 2.28 -0.51 -2.18; C 1.16 -1.98 -0.93; H 0.64 -2.58 -1.67; C 1.13 -2.17 0.48; H 0.57 -2.93 1.02; C 1.96 -1.18 1.06; H 2.14 -1.05 2.13; C -2.87 2.05 -0.39; H -2.42 2.38 -1.33; H -2.56 2.75 0.40; H -3.96 2.12 -0.49; C -2.45 0.64 -0.05; C -2.30 -0.44 -0.96; H -2.45 -0.39 -2.04; C -1.93 -1.59 -0.24; H -1.74 -2.58 -0.66; C -1.84 -1.23 1.13; H -1.58 -1.89 1.96; C -2.19 0.13 1.24; H -2.24 0.71 2.17; O 0.62 2.18 -0.36; H 0.36 1.80 -1.31; Si 0.74 3.73 0.18; H 1.92 3.85 1.08; H -0.48 4.14 0.92; H 0.92 4.63 -0.99"}]}], "rates": {"°C": [100, 200, 300, 400], "log10_rate_constant_cm3_per_molecule_and_s": {"ωB97M-V": [-18.0, -17.6, -17.4, -17.2], "PW6B95-D3(BJ)": [-16.8, -16.7, -16.6, -16.5], "PBE0-D3(BJ)": [-17.3, -17.1, -16.9, -16.8], "r²SCAN-D4": [-17.1, -16.9, -16.8, -16.7], "range": [1.2, 0.9, 0.8, 0.7]}, "ωB97M-V_log10_chance_per_collision": [-8.5, -8.2, -8.0, -7.8], "ωB97M-V_limited_at_300_°C_by": "a saddle", "ωB97M-V_tunnelling_factor_at_the_highest_saddle": [1.1, 1.1, 1.0, 1.0]}, "run_times": ["search over shapes, conformers and spins, with the learned potential OrbMol-v2, 2 runs (35 to 36 atoms): 327 to 367 s each on 16 vCPUs (AMD EPYC).", "ωB97X-D3(BJ) relaxations and vibrations, and single points in four functionals, in PySCF, 2 runs (35 to 36 atoms): 4,568 to 8,991 s each on 16 vCPUs (AMD EPYC).", "search over shapes, conformers and spins, with the learned potential OrbMol-v2, 2 runs (5 to 6 atoms): 9 to 14 s each on 4 vCPUs (AMD EPYC, Intel Xeon).", "ωB97X-D3(BJ) relaxations and vibrations, and single points in four functionals, in PySCF, 2 runs (5 to 6 atoms): 15 to 55 s each on 4 vCPUs (AMD EPYC).", "search for a reaction's path, with the learned potential OrbMol-v2, 2 runs (41 atoms): 2,791 to 2,986 s each on 16 vCPUs (AMD EPYC).", "ωB97X-D3(BJ) saddle search and vibrations, and single points in four functionals, in PySCF (41 atoms): 6,844 s on 32 vCPUs (AMD EPYC)."]}